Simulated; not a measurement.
{"what": "One Ar atom of 15 eV hits bare W(110), after adding 14.2 F per nm², along the normal, as an ion from a plasma would", "aimed_at": "a point 0.1 Å from the highest atom, which is F", "series": "Other records change one of the energy, the projectile, the angle, the aim and the surface.", "method": "Born–Oppenheimer dynamics on r²SCAN forces from plane-wave PAW DFT in VASP, at a cutoff of 400 eV, with the PAW files W_sv_GW, F_GW_new and Ar_GW, the Γ point, Gaussian smearing of 0.2 eV and no dipole correction. Our script moved the atoms by velocity Verlet, with a varying time step. The slab was relaxed in r²SCAN, to forces of 0.04 eV/Å, and starts at rest, with no thermal or zero-point motion. The Ar arrives as a neutral atom with 15 eV far from the surface, and stands for an ion that has been neutralised on its way in. The atoms at the slab's back are on weak springs, with friction and a mass of at least 16 daltons, so that they take up the shock as a deep solid would. Atoms over 5.4 Å to the side of the first contact have a weaker friction, which takes up what would have spread sideways, unless the projectile has touched them or they're off their sites. Spin-polarised states are tried as atoms come loose, but only for H and for those with two or more unpaired electrons when free, and not always for fast ones, which can be taken out from 1 Å beyond a bond's length. If a trial's state is lower, and the atom or group that gains the moment is loose, that gets the difference back as motion, having been pulled back by too high a state. Otherwise the difference is lost. Whatever comes clear of the slab is taken out of the cell, and its energy is corrected for the rest of its way by calculating it and the slab apart. The run ends 60 fs after the last atom had 1 eV or was on its way out, or at a limit of time or steps. It goes on for up to 510 fs after the hardest collision while a halogen, or a projectile heavier than He, is driven in and most of the energy is potential, since it may then rebound. If a bond has changed, an atom other than H is over 2 Å from its place, or the slab has gained or lost an atom, it's then relaxed with its back held, which is a sudden quench.", "surface": "The slab was cut from the bulk crystal, with 5 atomic layers. The lowest 2 are held at the bulk's places. The modified layer is the lowest of 24,953 structures that a search on learned potentials tried, of which r²SCAN+rVV10 in our DFT code relaxed and ranked the best. It needn't be the form that a plasma leaves. For this impact it was repeated sideways, to 2.17 times the area. The cell is W₁₃₀F₂₆, over 184 Å², and 10.6 Å thick. Here only 26 atoms count as its back, and the rest are free. Before the impact, as judged by distance, 26 of the cell's 26 F atoms are already bonded to the host.", "known_errors": "This is one trajectory, and no yield or mean. The first collision changes smoothly with the aim and the energy, but what leaves and what damage stays can change wholly with a shift of a few tenths of an Å, as a real surface's vibrations would bring. The surface is undamaged, where one under a plasma is soon disordered. The electrons stay in their ground state, so an ion's neutralisation energy and any heating of the electrons are left out. The usual cells' sizes and frictions were tested with the learned potential NEP89 and a ZBL repulsion, on 780 impacts of Ar at 25 to 75 eV on 13 surfaces, against cells of about 800 to 1,500 atoms, which for the amorphous ones were wider but no deeper. The projectile's fate was the same in 97%, and the energy that it kept differed by a mean 0.4% of the impact's. Where either cell lost an atom off its top, both lost as many in about 70%. The counts of broken bonds differed by 28% of their mean. This sort of impact hasn't been checked against measurements.", "depths": "Depths count down from the host's top, which is the highest atom of its own elements in the slab at rest, outside any loose molecule, and are negative above that. Bonds are judged by distance.", "first_atoms_near_the_line_of_flight_in_r²SCAN": [{"atom": "F", "depth_Å": -1.58, "off_the_line_by_Å": 0.08, "bonded_to": "2 W", "its_shortest_bond_Å": 2.06, "Bader_charge_e": -0.68}, {"atom": "W", "depth_Å": 0.0, "off_the_line_by_Å": 1.37, "bonded_to": "10 W and 3 F", "its_shortest_bond_Å": 2.06, "Bader_charge_e": 0.69}, {"atom": "W", "depth_Å": 0.0, "off_the_line_by_Å": 1.38, "bonded_to": "10 W and 3 F", "its_shortest_bond_Å": 2.06, "Bader_charge_e": 0.68}, {"atom": "W", "depth_Å": 2.35, "off_the_line_by_Å": 1.03, "bonded_to": "14 W", "its_shortest_bond_Å": 2.65, "Bader_charge_e": 0.07}], "outcome_in_r²SCAN": "The Ar is reflected, and keeps 3.18 eV (21.2% of its energy). Nothing else leaves within 158 fs. No bond is left broken or new.", "the_trajectory_in_r²SCAN": {"fs": 158, "steps": 63, "the_projectile's_greatest_depth_Å": -2.6, "its_closest_approaches_Å": {"F": 1.67, "W": 3.02}, "what_came_clear": [{"what": "Ar", "through": "the top", "clear_after_fs": 99, "kinetic_energy_far_away_eV": 3.18, "degrees_from_the_normal": 30, "turned_by_degrees": 150, "cost_of_the_rest_of_its_way_when_taken_out_eV": 0.03}], "greatest_kinetic_energy_of_one_of_the_slab's_atoms_eV": {"W": {"in_the_trajectory": 3.6, "from_a_head-on_collision_of_two_free_atoms": 8.8}, "F": {"in_the_trajectory": 4.63, "from_a_head-on_collision_of_two_free_atoms": 13.11}}, "where_the_energy_is_at_the_end_eV": {"the_motion_of_all_that_left": 3.18, "the_motion_of_all_that_stayed": 4.24, "potential_energy": 6.87, "taken_up_by_friction": 0.7, "lost_by_the_total's_error": 0.0}, "some_steps": {"columns": ["fs", "the projectile's depth, Å", "its kinetic energy, eV", "its nearest atom, Å", "the slab's kinetic energy, eV", "the potential energy, eV"], "rows": [[1.3, -4.82, 15.0, "F 3.24", 0.0, -0.01], [8.9, -4.17, 14.86, "F 2.59", 0.0, 0.12], [16.6, -3.54, 13.11, "F 1.98", 0.1, 1.74], [24.6, -2.99, 5.64, "F 1.67", 2.88, 6.45], [26.4, -2.9, 3.97, "F 1.69", 4.04, 6.94], [57.4, -2.87, 2.66, "F 2.18", 8.33, 3.97], [75.9, -3.49, 3.23, "F 3.31", 5.72, 6.05], [92.2, -4.05, 3.22, "F 3.56", 4.74, 7.03], [134.7, null, null, null, 3.9, 7.55]]}}, "the_hardest_collision": {"about": "The step with the greatest force on the projectile, before anything had left. Its potential energy counts from the slab at rest and the projectile far away, and is a single point in each method on r²SCAN's structures. ", "fs": 24.6, "depth_Å": -2.99, "nearest_atom": "F", "distance_Å": 1.67, "r²SCAN_force_eV_per_Å": 19.9, "the_projectile's_kinetic_energy_eV": 5.64, "potential_energy_eV": {"r²SCAN": 6.45, "r²SCAN+rVV10": 6.29, "PBEsol": 6.07, "RPBE": 6.88}, "the_methods'_spread": "0.81 eV, which is 5% of the impact's energy"}, "starting_structure": {"about": "36 atoms at and beneath the first contact, relaxed in r²SCAN. All places are in Cartesian Å, with x and y from the aim, and z from the host's top. The line of flight crosses x = y = 0 at z = 1.58.", "cell": [[-2.86, 13.48, 0.0], [-11.915, -8.088, 0.0], [0.0, 0.0, 24.6]], "atoms": ["F -0.08 -0.03 1.58", "F -0.54 -2.73 1.58", "F 0.41 2.66 1.58", "F -2.05 1.47 1.26", "F -1.58 4.15 1.26", "F 2.25 -3.92 1.26", "F -3.00 -3.93 1.26", "F -2.50 -1.23 1.25", "F 2.75 -1.23 1.26", "F 3.21 1.47 1.26", "W -0.40 -1.31 0.00", "W 0.08 1.38 0.00", "W -0.87 -4.01 0.00", "W 0.56 4.08 -0.01", "W 4.84 -1.31 0.00", "W -5.16 1.38 0.00", "W 2.31 0.17 -0.23", "W 1.83 -2.53 -0.23", "W -2.46 2.86 -0.23", "W -3.41 -2.53 -0.23", "W -2.94 0.16 -0.23", "W 2.78 2.86 -0.23", "W -1.46 0.78 -2.28", "W -1.94 -1.91 -2.28", "W -0.99 3.48 -2.28", "W 3.30 -1.91 -2.28", "W 3.78 0.78 -2.28", "W 0.89 -0.53 -2.35", "W 1.36 2.16 -2.35", "W 0.41 -3.23 -2.35", "W -4.35 -0.53 -2.35", "W -3.88 2.16 -2.35", "W 2.34 0.13 -4.56", "W -2.90 0.13 -4.56", "W -0.53 -1.20 -4.57", "W -0.05 1.50 -4.57"]}, "run_times": ["r²SCAN relaxation in VASP (156 atoms): 6,929 s on 32 vCPUs (AMD EPYC).", "single points of a free atom or molecule in VASP, in several spin states (r²SCAN) (1 atoms): 32 s on 16 vCPUs (AMD EPYC).", "a leg of a r²SCAN trajectory in VASP, 2 runs (157 atoms): 11,716 to 12,386 s each on 32 vCPUs (AMD EPYC, Intel Xeon).", "single points in VASP (r²SCAN, r²SCAN+rVV10, PBEsol, RPBE), 2 runs (156 to 157 atoms): 2,631 to 4,324 s each on 32 vCPUs (Intel Xeon).", "single points of a free atom or molecule in VASP, in several spin states (r²SCAN, r²SCAN+rVV10, PBEsol, RPBE) (1 atoms): 54 s on 16 vCPUs (AMD EPYC).", "r²SCAN relaxation in VASP, after an impact (156 atoms): 4,770 s on 32 vCPUs (AMD EPYC).", "r²SCAN single point in VASP, with Bader's charges by critic2 (156 atoms): 2,187 s on 32 vCPUs (Intel Xeon)."]}